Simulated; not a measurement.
{"series": "Solutes and the host's own atoms diffusing along the Σ7 (321)[-111] symmetric tilt boundary of Au (fcc)", "what_changes": "the moving element", "about": "These values are gathered from the members' own records, and the series may have further members that aren't given here. A pair of members is compared in the methods that have both. The methods disagree on it if two put it in opposite orders, each by more than any stated margin, and it's otherwise too close to tell if one is within that margin. Signs are counted likewise. A percentage is null where the mean size is within the margin. Agreement between methods doesn't show that they're right.", "quantities": [{"quantity": "activation energy in the easiest direction, in eV", "methods_and_checks": [{"for": ["H", "C", "O", "Cu", "Ga", "Ge", "Pd", "Ag", "Au's own atoms"], "about": "r²SCAN forms and saddles in the DFT code, from a learned potential's search, with the other methods as single points on those structures, scaled to their own lattices. They're at 0 K, with one defect in a small periodic cell. Each activation energy counts from the lowest state in its own cell, so a boundary that binds the mover can have a higher one than the crystal and still carry more. H, B, C, N and O were made to travel only as interstitials. This sort missed its lab check, of activation energies in metals. Differences between guests in one metal were off by 0.41 eV, or 148% of their measured size. Differences between metals' self-diffusion were off by 0.50 eV, or 54% of their measured size. Most guests' measurements are of the triple product, which includes segregation, and were compared with the route's top over the guest in the perfect crystal. The median of three of our higher-energy boundaries stood for a polycrystal. Each was taken in its easiest direction, though a real polycrystal needs the harder ones too."}, {"for": ["Cr"], "about": "r²SCAN forms and saddles in the DFT code, from a learned potential's search, with the other methods as single points on those structures, scaled to their own lattices. They're at 0 K, with one defect in a small periodic cell. Each activation energy counts from the lowest state in its own cell, so a boundary that binds the mover can have a higher one than the crystal and still carry more. H, B, C, N and O were made to travel only as interstitials. This sort missed its lab check, of activation energies in metals. Differences between guests in one metal were off by 0.41 eV, or 148% of their measured size. Differences between metals' self-diffusion were off by 0.50 eV, or 54% of their measured size. Most guests' measurements are of the triple product, which includes segregation, and were compared with the route's top over the guest in the perfect crystal. The median of three of our higher-energy boundaries stood for a polycrystal. Each was taken in its easiest direction, though a real polycrystal needs the harder ones too."}], "members": [{"member": "H", "r²SCAN": 0.24, "PBEsol": 0.22, "RPBE": 0.22}, {"member": "C", "r²SCAN": 0.67, "PBEsol": 0.7, "RPBE": 0.62}, {"member": "O", "r²SCAN": 0.29, "PBEsol": 0.22, "RPBE": 0.32}, {"member": "Cr", "r²SCAN": 0.83, "PBEsol": 1.01, "RPBE": 0.72}, {"member": "Cu", "r²SCAN": 0.77, "PBEsol": 0.9, "RPBE": 0.59}, {"member": "Ga", "r²SCAN": 0.75, "PBEsol": 0.98, "RPBE": 0.62}, {"member": "Ge", "r²SCAN": 0.7, "PBEsol": 0.94, "RPBE": 0.58}, {"member": "Pd", "r²SCAN": 0.94, "PBEsol": 1.06, "RPBE": 0.82}, {"member": "Ag", "r²SCAN": 0.74, "PBEsol": 0.93, "RPBE": 0.61}, {"member": "Au's own atoms", "r²SCAN": 0.53, "PBEsol": 0.63, "RPBE": 0.4}], "agreement": {"margin": 0.05, "PBEsol against r²SCAN": {"on_each_member's_sign": {"agree": 10, "disagree": 0}, "on_each_pair's_order": {"agree": 35, "disagree": 0, "too_close_to_tell": 10}, "mean_difference": 0.113, "mean_absolute_difference_as_percent_of_the_mean_size": 20.3, "mean_absolute_difference_in_changes_between_members_as_percent_of_their_mean_size": 48.4}, "RPBE against r²SCAN": {"on_each_member's_sign": {"agree": 10, "disagree": 0}, "on_each_pair's_order": {"agree": 34, "disagree": 0, "too_close_to_tell": 11}, "mean_difference": -0.096, "mean_absolute_difference_as_percent_of_the_mean_size": 15.8, "mean_absolute_difference_in_changes_between_members_as_percent_of_their_mean_size": 27.0}}}, {"quantity": "segregation energy of the lowest state, in eV (negative where it's bound)", "methods_and_checks": [{"for": ["H", "C", "O", "Cu", "Ga", "Ge", "Pd", "Ag"], "about": "r²SCAN forms and saddles in the DFT code, from a learned potential's search, with the other methods as single points on those structures, scaled to their own lattices. They're at 0 K, with one defect in a small periodic cell. Each activation energy counts from the lowest state in its own cell, so a boundary that binds the mover can have a higher one than the crystal and still carry more. H, B, C, N and O were made to travel only as interstitials. This sort missed its lab check, of activation energies in metals. Differences between guests in one metal were off by 0.41 eV, or 148% of their measured size. Differences between metals' self-diffusion were off by 0.50 eV, or 54% of their measured size. Most guests' measurements are of the triple product, which includes segregation, and were compared with the route's top over the guest in the perfect crystal. The median of three of our higher-energy boundaries stood for a polycrystal. Each was taken in its easiest direction, though a real polycrystal needs the harder ones too."}, {"for": ["Cr"], "about": "r²SCAN forms and saddles in the DFT code, from a learned potential's search, with the other methods as single points on those structures, scaled to their own lattices. They're at 0 K, with one defect in a small periodic cell. Each activation energy counts from the lowest state in its own cell, so a boundary that binds the mover can have a higher one than the crystal and still carry more. H, B, C, N and O were made to travel only as interstitials. This sort missed its lab check, of activation energies in metals. Differences between guests in one metal were off by 0.41 eV, or 148% of their measured size. Differences between metals' self-diffusion were off by 0.50 eV, or 54% of their measured size. Most guests' measurements are of the triple product, which includes segregation, and were compared with the route's top over the guest in the perfect crystal. The median of three of our higher-energy boundaries stood for a polycrystal. Each was taken in its easiest direction, though a real polycrystal needs the harder ones too."}], "members": [{"member": "H", "r²SCAN": -0.38, "PBEsol": -0.38, "RPBE": -0.35}, {"member": "C", "r²SCAN": -0.76, "PBEsol": -0.95, "RPBE": -0.63}, {"member": "O", "r²SCAN": -0.38, "PBEsol": -0.59, "RPBE": -0.32}, {"member": "Cr", "r²SCAN": 0.0, "PBEsol": -0.01, "RPBE": -0.01}, {"member": "Cu", "r²SCAN": -0.1, "PBEsol": -0.14, "RPBE": -0.06}, {"member": "Ga", "r²SCAN": -0.55, "PBEsol": -0.57, "RPBE": -0.43}, {"member": "Ge", "r²SCAN": -0.59, "PBEsol": -0.62, "RPBE": -0.43}, {"member": "Pd", "r²SCAN": 0.05, "PBEsol": 0.03, "RPBE": 0.04}, {"member": "Ag", "r²SCAN": -0.01, "PBEsol": 0.0, "RPBE": -0.01}], "agreement": {"margin": 0.05, "PBEsol against r²SCAN": {"on_each_member's_sign": {"agree": 6, "disagree": 0, "too_close_to_tell": 3}, "on_each_pair's_order": {"agree": 29, "disagree": 0, "too_close_to_tell": 7}, "mean_difference": -0.0567, "mean_absolute_difference_as_percent_of_the_mean_size": 18.8, "mean_absolute_difference_in_changes_between_members_as_percent_of_their_mean_size": 23.9}, "RPBE against r²SCAN": {"on_each_member's_sign": {"agree": 6, "disagree": 0, "too_close_to_tell": 3}, "on_each_pair's_order": {"agree": 29, "disagree": 0, "too_close_to_tell": 7}, "mean_difference": 0.0578, "mean_absolute_difference_as_percent_of_the_mean_size": 19.9, "mean_absolute_difference_in_changes_between_members_as_percent_of_their_mean_size": 21.5}}}, {"quantity": "activation energy in the easiest direction less the perfect crystal's, in eV", "methods_and_checks": [{"for": ["H", "C", "O", "Cu", "Ga", "Ge", "Pd", "Ag", "Au's own atoms"], "about": "r²SCAN forms and saddles in the DFT code, from a learned potential's search, with the other methods as single points on those structures, scaled to their own lattices. They're at 0 K, with one defect in a small periodic cell. Each activation energy counts from the lowest state in its own cell, so a boundary that binds the mover can have a higher one than the crystal and still carry more. H, B, C, N and O were made to travel only as interstitials. This sort missed its lab check, of activation energies in metals. Differences between guests in one metal were off by 0.41 eV, or 148% of their measured size. Differences between metals' self-diffusion were off by 0.50 eV, or 54% of their measured size. Most guests' measurements are of the triple product, which includes segregation, and were compared with the route's top over the guest in the perfect crystal. The median of three of our higher-energy boundaries stood for a polycrystal. Each was taken in its easiest direction, though a real polycrystal needs the harder ones too."}, {"for": ["Cr"], "about": "r²SCAN forms and saddles in the DFT code, from a learned potential's search, with the other methods as single points on those structures, scaled to their own lattices. They're at 0 K, with one defect in a small periodic cell. Each activation energy counts from the lowest state in its own cell, so a boundary that binds the mover can have a higher one than the crystal and still carry more. H, B, C, N and O were made to travel only as interstitials. This sort missed its lab check, of activation energies in metals. Differences between guests in one metal were off by 0.41 eV, or 148% of their measured size. Differences between metals' self-diffusion were off by 0.50 eV, or 54% of their measured size. Most guests' measurements are of the triple product, which includes segregation, and were compared with the route's top over the guest in the perfect crystal. The median of three of our higher-energy boundaries stood for a polycrystal. Each was taken in its easiest direction, though a real polycrystal needs the harder ones too."}], "members": [{"member": "H", "r²SCAN": 0.06, "PBEsol": 0.09, "RPBE": 0.08}, {"member": "C", "r²SCAN": 0.14, "PBEsol": 0.19, "RPBE": 0.12}, {"member": "O", "r²SCAN": -0.28, "PBEsol": -0.41, "RPBE": -0.24}, {"member": "Cr", "r²SCAN": -0.4, "PBEsol": -0.59, "RPBE": -0.37}, {"member": "Cu", "r²SCAN": -0.17, "PBEsol": -0.35, "RPBE": -0.19}, {"member": "Ga", "r²SCAN": 0.12, "PBEsol": 0.0, "RPBE": 0.08}, {"member": "Ge", "r²SCAN": 0.04, "PBEsol": -0.08, "RPBE": 0.0}, {"member": "Pd", "r²SCAN": -0.44, "PBEsol": -0.7, "RPBE": -0.36}, {"member": "Ag", "r²SCAN": -0.24, "PBEsol": -0.37, "RPBE": -0.19}, {"member": "Au's own atoms", "r²SCAN": -0.41, "PBEsol": -0.66, "RPBE": -0.36}], "agreement": {"margin": 0.05, "PBEsol against r²SCAN": {"on_each_member's_sign": {"agree": 8, "disagree": 0, "too_close_to_tell": 2}, "on_each_pair's_order": {"agree": 37, "disagree": 1, "too_close_to_tell": 7}, "mean_difference": -0.13, "mean_absolute_difference_as_percent_of_the_mean_size": 63.5, "mean_absolute_difference_in_changes_between_members_as_percent_of_their_mean_size": 43.1}, "RPBE against r²SCAN": {"on_each_member's_sign": {"agree": 9, "disagree": 0, "too_close_to_tell": 1}, "on_each_pair's_order": {"agree": 35, "disagree": 0, "too_close_to_tell": 10}, "mean_difference": 0.015, "mean_absolute_difference_as_percent_of_the_mean_size": 17.0, "mean_absolute_difference_in_changes_between_members_as_percent_of_their_mean_size": 18.4}}}, {"quantity": "activation energy of that mover's dilute flux in the easiest direction less the perfect crystal's, in eV (with the segregation energy counted)", "methods_and_checks": [{"for": ["H", "C", "O", "Cu", "Ga", "Ge", "Pd", "Ag"], "about": "r²SCAN forms and saddles in the DFT code, from a learned potential's search, with the other methods as single points on those structures, scaled to their own lattices. They're at 0 K, with one defect in a small periodic cell. Each activation energy counts from the lowest state in its own cell, so a boundary that binds the mover can have a higher one than the crystal and still carry more. H, B, C, N and O were made to travel only as interstitials. This sort missed its lab check, of activation energies in metals. Differences between guests in one metal were off by 0.41 eV, or 148% of their measured size. Differences between metals' self-diffusion were off by 0.50 eV, or 54% of their measured size. Most guests' measurements are of the triple product, which includes segregation, and were compared with the route's top over the guest in the perfect crystal. The median of three of our higher-energy boundaries stood for a polycrystal. Each was taken in its easiest direction, though a real polycrystal needs the harder ones too."}, {"for": ["Cr"], "about": "r²SCAN forms and saddles in the DFT code, from a learned potential's search, with the other methods as single points on those structures, scaled to their own lattices. They're at 0 K, with one defect in a small periodic cell. Each activation energy counts from the lowest state in its own cell, so a boundary that binds the mover can have a higher one than the crystal and still carry more. H, B, C, N and O were made to travel only as interstitials. This sort missed its lab check, of activation energies in metals. Differences between guests in one metal were off by 0.41 eV, or 148% of their measured size. Differences between metals' self-diffusion were off by 0.50 eV, or 54% of their measured size. Most guests' measurements are of the triple product, which includes segregation, and were compared with the route's top over the guest in the perfect crystal. The median of three of our higher-energy boundaries stood for a polycrystal. Each was taken in its easiest direction, though a real polycrystal needs the harder ones too."}], "members": [{"member": "H", "r²SCAN": -0.32, "PBEsol": -0.29, "RPBE": -0.27}, {"member": "C", "r²SCAN": -0.62, "PBEsol": -0.77, "RPBE": -0.51}, {"member": "O", "r²SCAN": -0.66, "PBEsol": -1.0, "RPBE": -0.56}, {"member": "Cr", "r²SCAN": -0.4, "PBEsol": -0.59, "RPBE": -0.38}, {"member": "Cu", "r²SCAN": -0.27, "PBEsol": -0.49, "RPBE": -0.25}, {"member": "Ga", "r²SCAN": -0.43, "PBEsol": -0.57, "RPBE": -0.35}, {"member": "Ge", "r²SCAN": -0.55, "PBEsol": -0.7, "RPBE": -0.43}, {"member": "Pd", "r²SCAN": -0.4, "PBEsol": -0.66, "RPBE": -0.32}, {"member": "Ag", "r²SCAN": -0.25, "PBEsol": -0.37, "RPBE": -0.2}], "agreement": {"margin": 0.05, "PBEsol against r²SCAN": {"on_each_member's_sign": {"agree": 9, "disagree": 0}, "on_each_pair's_order": {"agree": 28, "disagree": 1, "too_close_to_tell": 7}, "mean_difference": -0.171, "mean_absolute_difference_as_percent_of_the_mean_size": 41.0, "mean_absolute_difference_in_changes_between_members_as_percent_of_their_mean_size": 66.0}, "RPBE against r²SCAN": {"on_each_member's_sign": {"agree": 9, "disagree": 0}, "on_each_pair's_order": {"agree": 28, "disagree": 0, "too_close_to_tell": 8}, "mean_difference": 0.07, "mean_absolute_difference_as_percent_of_the_mean_size": 16.2, "mean_absolute_difference_in_changes_between_members_as_percent_of_their_mean_size": 25.2}}}]}